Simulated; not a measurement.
{"material": "I4/mcm Hf₂Ge(211) on C2/m AlNbO₄(001)", "family": "metals on semiconductors and insulators", "design": {"substrate": "AlNbO4", "film": "Hf2Ge", "fit": 1}, "method": "One abrupt interface between two stoichiometric slabs in vacuum, at 0 K, with the film strained to the substrate. Indices are on the axes of each space group's standard setting. Each crystal was relaxed beforehand in r²SCAN+rVV10 in VASP. The learned potential PET-MAD ranked its faces and endings, and with D3 chose the arrangement, and but for magnetic metals and some other magnets set the film's thinning and inner displacements and each slab's far face, which DFT holds as they are. r²SCAN+rVV10 in our DFT code (PAW, 480 eV, dipole correction) relaxed up to 6 Å on each side of the interface, and the same atoms of each slab alone, for up to three pairs of endings. The values are those of the pair with the highest work of separation less the cost of its two cuts, which is the potential's less what the bare slabs gain in DFT. Band edges are those of the unstrained bulk crystals in HSE06, plus any spin–orbit shift from r²SCAN in VASP, lined up by the atoms' potentials in each slab's middle, and followed to the interface along any field there.", "check_against_measurements": {"summary": "The barriers were compared with published measurements on 249 pairs, whatever face was measured and with a pair's two barriers related by its measured gap, and were 0.45 eV off for electrons and 0.53 for holes (root mean square), with the largest misses on wide gaps. Their differences between two substrates under one metal beat predicting none, though for electrons only narrowly without the gaps of over 5 eV, but those between two metals on one substrate didn't: they were 0.44 eV off against 0.38, though 70% of those measured at 0.2 eV or more had the right sign. The works were compared with those of 62 pairs, mostly from liquid drops on ceramics or glass and then raised by 28% (the median by which the solid metals' calculated surface energies exceed their liquids' measured surface tensions), and were 0.76 J/m² too high on average, most of all on nitrides, SiC and diamond, and their differences were worse than predicting none (1.04 against 0.54 J/m²). The dipole is unchecked. Where two metals' barriers were calculated to differ by 0.65 eV or more, the measured difference was typically a third of that, so a ranking of metals is the calculation's, and may not hold in real contacts. The 25 electron barriers that were calculated at 0.6 eV or less, with 1.5 eV or more for holes, were 0.5 eV too low on average. About a fifth of the library was added after this comparison: most of its magnets, ordered alloys and semimetals, every crystal of over 24 atoms, and those with Pr, Nd or a noble gas. Eleven electron barriers with those metals, seven of them Cr's, were then 0.77 eV off, or 0.43 without Cr on BN, which was 2.2 eV too low. Three more were stopped unfinished.", "properties": {"electron barrier": {"bar": "missed, with an error in a change of substrate of 0.63 eV, against a bar of 0.40 and 1.31 for predicting no change", "least_change_taken_as_resolved": "0.65 eV"}, "hole barrier": {"bar": "missed, with an error in a change of substrate of 0.80 eV, against a bar of 0.40 and 1.71 for predicting no change", "least_change_taken_as_resolved": "0.8 eV"}}, "failed": {"a barrier's change between two metals on one substrate": "an error of 0.44 eV, against a bar of 0.40 and 0.38 for predicting no change", "work of separation": "an error in a change of 1.04 J/m², against a bar of 0.45 and 0.54 for predicting no change"}}, "known_limit": "Against measurements of liquid metals on crystals with a gap, this method's works of separation did worse than predicting no change. They are those of ideal, clean faces, and can be many times the measured ones, above all on diamond, SiC and nitrides. Our DFT code often warns that a k-mesh, which is shifted off Γ, lacks the crystal's symmetry. For 107 bulk crystals with that warning, the HSE06 gaps were within 0.1 eV of VASP's. Its effect on the slabs is untested.", "warnings": ["Nothing tests how far the two crystals would react in time, or whether this interface could be grown. Other faces, endings or oxygen contents can give very different values."], "caution": "Some of these results are doubtful; see the notes after them.", "substrate": {"formula": "AlNbO4", "space_group": "C2/m", "lattice_lengths_A": [12.107, 3.755, 6.469], "face": "(001)", "cells_in_the_ending": 1, "outer_planes_before_relaxing": "AlO₂, NbO at 0.5 Å, O at 2.1 Å, O at 2.4 Å", "on_the_relaxed_bare_face": "each element's outermost atom lies at a depth of 0.0 Å for O, 0.4 Å for Al and 0.6 Å for Nb", "hse06_gap_eV": 5.12, "r2scan_rvv10_gap_without_spin_orbit_coupling_eV": 4.04, "spin_orbit_coupling_included": true, "bare_ionisation_energy_eV": 8.37, "bare_electron_affinity_eV": 3.25}, "film": {"formula": "Hf2Ge", "space_group": "I4/mcm", "lattice_lengths_A": [6.576, 6.576, 5.258], "face": "(211)", "cells_in_the_ending": 1, "outer_planes_before_relaxing": "HfGe, Hf₂ at 0.6 Å, HfGe at 1.2 Å, HfGe at 2.7 Å", "on_the_relaxed_bare_face": "each element's outermost atom lies at a depth of 0.0 Å for Ge and 0.5 Å for Hf", "note": "The lattice lengths are the unstrained crystal's, and the bare levels the strained film's.", "bare_work_function_eV": 4.25}, "fit": "2 cells of Hf₂Ge(211) on 4 of AlNbO₄(001), with [01-1] along [130], in 90.9 Å² and 204 atoms; the film is strained by +4.6% and −1.9% in the plane and −0.5% along its normal", "values": {"electron_barrier_eV": 0.43, "hole_barrier_eV": 4.69, "work_of_separation_J_per_m2": 1.35, "shortest_distance_across_A": 2.06, "interface_dipole_eV": 0.57}, "standard_errors": {}, "definitions": {"electron_barrier_eV": "The substrate's conduction edge less the Fermi level.", "hole_barrier_eV": "The Fermi level less the substrate's valence edge.", "work_of_separation_J_per_m2": "The energy to part the interface into two relaxed slabs, with the film still strained.", "shortest_distance_across_A": "The shortest distance between an atom of the substrate and one of the film.", "interface_dipole_eV": "How far joining raises the film's levels against the substrate's, from where a common vacuum level puts them."}, "search": ["the learned potential PET-MAD, with D3's dispersion, relaxed 32 placings, and has a work of separation of 1.38 J/m² for this one", "AlNbO₄ ends, before relaxing and in one cell of its face, in AlO₂, NbO at 0.5 Å, O at 2.1 Å, O at 2.4 Å", "Hf₂Ge ends, before relaxing and in one cell of its face, in HfGe, Hf₂ at 0.6 Å, HfGe at 1.2 Å, HfGe at 2.7 Å"], "other_endings": [], "bonding": "shortest distance across 2.06 Å (Hf–O, the film's atom first); contacts within 1.17 times their covalent radii and 0.7 Å of both atoms' shortest: Hf–O 8.8 per nm² at 2.06–2.41 Å, Ge–Al 1.1 per nm² at 2.54 Å, Ge–Nb 2.2 per nm² at 3.12–3.14 Å", "structure": {"cell_A": [[-5.632, 6.054, 0.0], [-9.387, -6.054, 0.0], [0.0, 0.0, 43.2]], "symbols": "O O Al O Nb O O Nb O Al O O O O Al O Nb O O Nb O Al O O O O Al O Nb O O Nb O Al O O O O Al O Nb O O Nb O Al O O O O Al O Nb O O Nb O Al O O O O Al O Nb O O Nb O Al O O O O Al O Nb O O Nb O Al O O O O Al O Nb O O Nb O Al O O O O Al O Nb O O Nb O Al O O O O Al O Nb O O Nb O Al O O O O Al O Nb O O Nb O Al O O O O Al O Nb O O Nb O Al O O Ge Hf Hf Hf Hf Ge Ge Hf Hf Hf Hf Ge Ge Hf Hf Hf Hf Ge Ge Hf Hf Hf Hf Ge Ge Hf Hf Hf Hf Ge Ge Hf Hf Hf Hf Ge Ge Hf Hf Hf Hf Ge Ge Hf Hf Hf Hf Ge Ge Hf Hf Hf Hf Ge Ge Hf Hf Hf Hf Ge", "substrate_atoms": 144, "positions_from_the_learned_potential_A": [[-9.39, 2.04, 6.58], [-5.63, -1.78, 6.71], [-3.75, -2.21, 6.96], [-3.75, -0.22, 6.84], [-9.39, 0.3, 7.23], [-3.76, -2.32, 8.75], [-9.39, 0.44, 9.02], [-3.76, -2.17, 10.53], [-5.63, -1.65, 10.73], [-9.39, 0.29, 10.87], [-3.75, -0.05, 11.09], [-9.39, 2.11, 11.12], [-3.75, -2.0, 12.82], [-9.39, 0.17, 12.85], [-3.75, -0.18, 13.06], [-11.26, 1.76, 13.23], [-9.39, 2.28, 13.43], [-3.75, -0.33, 14.88], [-9.39, 2.42, 15.22], [-3.75, -0.19, 16.67], [-9.39, 0.33, 16.88], [-9.39, 2.27, 17.05], [-11.26, 1.92, 17.26], [-3.75, -1.96, 17.29], [-3.76, -0.02, 19.0], [-9.4, 2.17, 19.01], [-11.27, 1.81, 19.2], [-5.62, -2.29, 19.34], [-3.76, -1.78, 19.6], [-11.35, 1.79, 21.07], [-3.79, -1.58, 21.4], [-10.84, 1.26, 22.7], [-9.34, 2.42, 23.1], [-3.84, -1.72, 23.19], [-5.73, -2.16, 23.42], [-10.03, -0.32, 22.37], [-5.63, 2.04, 6.58], [-7.51, 4.27, 6.71], [-5.63, 3.84, 6.96], [-5.63, 5.83, 6.84], [-5.63, 0.3, 7.23], [-5.63, 3.74, 8.75], [-5.63, 0.44, 9.02], [-5.64, 3.88, 10.53], [-7.51, 4.41, 10.73], [-5.63, 0.29, 10.87], [-5.63, 6.0, 11.09], [-5.63, 2.11, 11.12], [-5.63, 4.05, 12.82], [-5.63, 0.17, 12.85], [-5.63, 5.88, 13.06], [-7.51, 1.76, 13.23], [-5.63, 2.28, 13.43], [-5.63, 5.72, 14.88], [-5.63, 2.42, 15.22], [-5.63, 5.86, 16.67], [-5.63, 0.33, 16.88], [-5.63, 2.27, 17.05], [-7.51, 1.92, 17.26], [-5.63, 4.1, 17.29], [-5.64, 6.05, 18.95], [-5.64, 2.15, 19.05], [-7.52, 1.81, 19.18], [-7.5, 3.74, 19.46], [-5.63, 4.3, 19.56], [-7.72, 1.57, 21.01], [-5.53, 4.75, 21.32], [-7.44, 1.88, 22.74], [-5.64, 2.47, 22.43], [-5.71, 4.3, 23.03], [-7.5, 3.87, 23.48], [-7.53, 0.14, 23.55], [-11.27, -4.01, 6.58], [-13.14, -1.78, 6.71], [-11.26, -2.21, 6.96], [-11.26, -0.22, 6.84], [-1.88, 0.3, 7.23], [-11.27, -2.32, 8.75], [-1.88, 0.44, 9.02], [-11.27, -2.17, 10.53], [-13.14, -1.65, 10.73], [-1.88, 0.29, 10.87], [-11.26, -0.05, 11.09], [-11.27, -3.94, 11.12], [-11.26, -2.0, 12.82], [-1.88, 0.17, 12.85], [-11.26, -0.18, 13.06], [-3.75, 1.76, 13.23], [-11.26, -3.77, 13.43], [-11.26, -0.33, 14.88], [-11.26, -3.63, 15.22], [-11.26, -0.19, 16.67], [-1.88, 0.33, 16.88], [-11.26, -3.78, 17.05], [-3.75, 1.92, 17.26], [-11.26, -1.96, 17.29], [-11.28, -0.04, 19.11], [-11.25, -3.9, 19.0], [-3.75, 1.79, 19.22], [-3.77, 3.73, 19.37], [-11.28, -1.84, 19.59], [-3.56, 1.59, 21.09], [-11.38, -2.13, 21.4], [-3.76, 1.88, 22.85], [-11.33, -3.66, 23.65], [-10.57, -2.0, 22.97], [-4.0, 3.86, 23.59], [-3.75, 0.1, 23.61], [-7.51, -4.01, 6.58], [-9.39, -1.78, 6.71], [-7.51, -2.21, 6.96], [-7.51, -0.22, 6.84], [-13.14, 0.3, 7.23], [-7.51, -2.32, 8.75], [-13.14, 0.44, 9.02], [-7.51, -2.17, 10.53], [-9.39, -1.65, 10.73], [-13.14, 0.29, 10.87], [-7.51, -0.05, 11.09], [-7.51, -3.94, 11.12], [-7.51, -2.0, 12.82], [-13.14, 0.17, 12.85], [-7.51, -0.18, 13.06], [-9.39, -4.3, 13.23], [-7.51, -3.77, 13.43], [-7.51, -0.33, 14.88], [-7.51, -3.63, 15.22], [-7.51, -0.19, 16.67], [-13.14, 0.33, 16.88], [-7.51, -3.78, 17.05], [-9.39, -4.13, 17.26], [-7.51, -1.96, 17.29], [-7.51, -0.02, 18.95], [-7.51, -3.89, 19.0], [-9.37, -4.24, 19.22], [-9.38, -2.29, 19.42], [-7.5, -1.77, 19.52], [-9.3, -4.38, 21.09], [-7.39, -1.55, 21.31], [-8.8, -4.6, 22.82], [-12.69, 0.84, 23.37], [-7.39, -1.56, 23.06], [-8.86, -2.63, 23.24], [-0.44, -0.01, 23.49], [-11.64, -0.92, 36.62], [-1.02, 0.5, 36.13], [-4.6, 0.74, 35.86], [-4.96, 3.91, 35.79], [-13.21, 1.01, 35.47], [-11.88, -3.32, 35.45], [-2.64, 0.38, 33.94], [-11.57, -1.03, 33.73], [-5.79, 5.24, 33.39], [-9.93, -3.77, 33.31], [-4.09, 2.53, 33.0], [-13.08, 1.09, 32.69], [-13.21, -1.21, 31.42], [-2.48, 0.41, 31.17], [-10.75, -2.41, 30.86], [-6.43, 3.73, 30.72], [-9.07, -5.14, 30.41], [-3.97, 2.53, 30.16], [-4.11, 0.23, 28.82], [-13.12, -1.19, 28.61], [-1.63, -0.95, 28.3], [-2.06, 2.16, 28.09], [-5.61, 2.39, 27.96], [-8.95, -5.11, 27.61], [-5.36, 4.66, 26.29], [-3.98, 0.12, 25.93], [-12.41, -2.61, 25.5], [-12.67, 0.68, 25.58], [-1.17, 0.84, 25.29], [-5.64, 2.05, 25.31], [-6.95, 2.11, 36.62], [-5.71, -2.52, 36.13], [-9.29, -2.29, 35.86], [-9.65, 0.89, 35.79], [-8.51, 4.04, 35.47], [-7.19, -0.29, 35.45], [-7.34, -2.65, 33.94], [-6.87, 1.99, 33.73], [-10.48, 2.22, 33.39], [-5.24, -0.75, 33.31], [-8.78, -0.5, 33.0], [-8.39, 4.12, 32.69], [-8.52, 1.82, 31.42], [-7.17, -2.62, 31.17], [-6.06, 0.61, 30.86], [-11.12, 0.7, 30.72], [-4.38, -2.12, 30.41], [-8.66, -0.5, 30.16], [-8.82, -2.81, 28.84], [-8.4, 1.8, 28.62], [-6.34, -4.02, 28.29], [-6.71, -0.92, 28.22], [-10.32, -0.67, 27.93], [-4.19, -2.1, 27.68], [-10.0, 1.59, 26.26], [-8.69, -2.79, 25.98], [-7.66, 0.25, 25.69], [-7.91, 3.53, 25.66], [-5.81, -2.31, 25.47], [-10.38, -0.79, 25.24]], "relaxed_positions_A": [[-9.39, 2.04, 6.58], [-5.63, -1.78, 6.71], [-3.75, -2.21, 6.96], [-3.75, -0.22, 6.84], [-9.39, 0.3, 7.23], [-3.76, -2.32, 8.75], [-9.39, 0.44, 9.02], [-3.76, -2.17, 10.53], [-5.63, -1.65, 10.73], [-9.39, 0.29, 10.87], [-3.75, -0.05, 11.09], [-9.39, 2.11, 11.12], [-3.75, -2.0, 12.82], [-9.39, 0.17, 12.85], [-3.75, -0.18, 13.06], [-11.26, 1.76, 13.23], [-9.39, 2.28, 13.43], [-3.75, -0.33, 14.88], [-9.39, 2.42, 15.22], [-3.75, -0.19, 16.67], [-9.39, 0.33, 16.88], [-9.39, 2.27, 17.05], [-11.26, 1.92, 17.26], [-3.75, -1.96, 17.29], [-3.75, -0.03, 18.98], [-9.4, 2.17, 19.01], [-11.28, 1.81, 19.24], [-5.62, -2.28, 19.32], [-3.76, -1.78, 19.62], [-11.43, 1.86, 21.06], [-3.79, -1.57, 21.42], [-10.97, 1.33, 22.75], [-9.38, 2.39, 23.11], [-3.81, -1.76, 23.22], [-5.75, -2.13, 23.4], [-10.17, -0.25, 22.5], [-5.63, 2.04, 6.58], [-7.51, 4.27, 6.71], [-5.63, 3.84, 6.96], [-5.63, 5.83, 6.84], [-5.63, 0.3, 7.23], [-5.63, 3.74, 8.75], [-5.63, 0.44, 9.02], [-5.64, 3.88, 10.53], [-7.51, 4.41, 10.73], [-5.63, 0.29, 10.87], [-5.63, 6.0, 11.09], [-5.63, 2.11, 11.12], [-5.63, 4.05, 12.82], [-5.63, 0.17, 12.85], [-5.63, 5.88, 13.06], [-7.51, 1.76, 13.23], [-5.63, 2.28, 13.43], [-5.63, 5.72, 14.88], [-5.63, 2.42, 15.22], [-5.63, 5.86, 16.67], [-5.63, 0.33, 16.88], [-5.63, 2.27, 17.05], [-7.51, 1.92, 17.26], [-5.63, 4.1, 17.29], [-5.63, 6.03, 18.93], [-5.64, 2.15, 19.05], [-7.53, 1.8, 19.23], [-7.5, 3.74, 19.46], [-5.62, 4.28, 19.59], [-7.7, 1.57, 21.02], [-5.53, 4.65, 21.35], [-7.45, 1.85, 22.79], [-5.62, 2.41, 22.53], [-5.63, 4.2, 23.11], [-7.5, 3.81, 23.5], [-7.55, 0.1, 23.58], [-11.27, -4.01, 6.58], [-13.14, -1.78, 6.71], [-11.26, -2.21, 6.96], [-11.26, -0.22, 6.84], [-1.88, 0.3, 7.23], [-11.27, -2.32, 8.75], [-1.88, 0.44, 9.02], [-11.27, -2.17, 10.53], [-13.14, -1.65, 10.73], [-1.88, 0.29, 10.87], [-11.26, -0.05, 11.09], [-11.27, -3.94, 11.12], [-11.26, -2.0, 12.82], [-1.88, 0.17, 12.85], [-11.26, -0.18, 13.06], [-3.75, 1.76, 13.23], [-11.26, -3.77, 13.43], [-11.26, -0.33, 14.88], [-11.26, -3.63, 15.22], [-11.26, -0.19, 16.67], [-1.88, 0.33, 16.88], [-11.26, -3.78, 17.05], [-3.75, 1.92, 17.26], [-11.26, -1.96, 17.29], [-11.27, -0.04, 19.08], [-11.25, -3.91, 18.99], [-3.75, 1.78, 19.28], [-3.76, 3.71, 19.38], [-11.27, -1.85, 19.6], [-3.57, 1.55, 21.12], [-11.32, -2.09, 21.39], [-3.67, 1.81, 22.92], [-11.05, -3.84, 23.42], [-10.57, -1.99, 23.02], [-3.83, 3.76, 23.59], [-3.59, 0.02, 23.72], [-7.51, -4.01, 6.58], [-9.39, -1.78, 6.71], [-7.51, -2.21, 6.96], [-7.51, -0.22, 6.84], [-13.14, 0.3, 7.23], [-7.51, -2.32, 8.75], [-13.14, 0.44, 9.02], [-7.51, -2.17, 10.53], [-9.39, -1.65, 10.73], [-13.14, 0.29, 10.87], [-7.51, -0.05, 11.09], [-7.51, -3.94, 11.12], [-7.51, -2.0, 12.82], [-13.14, 0.17, 12.85], [-7.51, -0.18, 13.06], [-9.39, -4.3, 13.23], [-7.51, -3.77, 13.43], [-7.51, -0.33, 14.88], [-7.51, -3.63, 15.22], [-7.51, -0.19, 16.67], [-13.14, 0.33, 16.88], [-7.51, -3.78, 17.05], [-9.39, -4.13, 17.26], [-7.51, -1.96, 17.29], [-7.52, -0.02, 18.91], [-7.51, -3.89, 18.98], [-9.37, -4.25, 19.21], [-9.38, -2.31, 19.41], [-7.49, -1.77, 19.52], [-9.28, -4.48, 21.01], [-7.37, -1.43, 21.28], [-9.03, -4.59, 22.79], [-12.89, 0.93, 23.35], [-7.4, -1.57, 23.03], [-8.84, -2.62, 23.1], [-0.41, -0.12, 23.56], [-11.71, -0.98, 36.66], [-1.09, 0.45, 36.17], [-4.67, 0.68, 35.9], [-5.02, 3.86, 35.83], [-13.27, 0.96, 35.51], [-11.95, -3.37, 35.49], [-2.71, 0.32, 33.98], [-11.64, -1.09, 33.77], [-5.86, 5.19, 33.43], [-10.0, -3.83, 33.35], [-4.16, 2.47, 33.05], [-13.15, 1.04, 32.73], [-13.28, -1.27, 31.46], [-2.55, 0.35, 31.21], [-10.82, -2.47, 30.9], [-6.5, 3.67, 30.76], [-9.14, -5.2, 30.45], [-4.04, 2.47, 30.2], [-4.17, 0.17, 28.87], [-13.19, -1.25, 28.64], [-1.7, -1.0, 28.31], [-2.11, 2.1, 28.15], [-5.66, 2.32, 27.99], [-9.0, -5.17, 27.62], [-5.43, 4.62, 26.33], [-4.01, 0.06, 25.94], [-12.48, -2.59, 25.62], [-12.74, 0.74, 25.53], [-1.24, 0.79, 25.31], [-5.62, 1.99, 25.35], [-7.02, 2.05, 36.66], [-5.78, -2.58, 36.17], [-9.36, -2.35, 35.9], [-9.72, 0.83, 35.83], [-8.58, 3.99, 35.51], [-7.26, -0.35, 35.49], [-7.4, -2.71, 33.98], [-6.94, 1.94, 33.77], [-10.55, 2.16, 33.43], [-5.31, -0.8, 33.35], [-8.85, -0.56, 33.05], [-8.45, 4.06, 32.73], [-8.59, 1.76, 31.46], [-7.24, -2.68, 31.21], [-6.13, 0.56, 30.9], [-11.19, 0.65, 30.76], [-4.45, -2.17, 30.45], [-8.73, -0.55, 30.2], [-8.89, -2.87, 28.91], [-8.45, 1.76, 28.67], [-6.4, -4.05, 28.32], [-6.76, -0.98, 28.26], [-10.38, -0.71, 27.97], [-4.26, -2.16, 27.69], [-10.05, 1.54, 26.3], [-8.75, -2.79, 26.11], [-7.69, 0.25, 25.72], [-7.94, 3.43, 25.69], [-5.84, -2.38, 25.44], [-10.43, -0.84, 25.28]], "largest_force_eV_per_A": 0.148}, "notes_on_the_results": {"warnings": ["The joined cell has rearranged, moving an atom of O in AlNbO₄ by 1.5 Å, and another search could end elsewhere."]}, "run_times": ["structure search with the learned potential PET-MAD and D3 (204 atoms): 696 s on 16 vCPUs (AMD EPYC).", "r²SCAN+rVV10 potentials and edges of a bulk crystal in our DFT code (12 atoms): 6 s on 16 vCPUs (AMD EPYC).", "HSE06 band edges of a bulk crystal in our DFT code (12 atoms): 10 s on 16 vCPUs (AMD EPYC).", "r²SCAN+rVV10 relaxation of a slab in our DFT code, 3 runs (60 to 204 atoms): 70 to 1,965 s each on 16 vCPUs (AMD EPYC, Intel Xeon).", "r²SCAN+rVV10 single point of a slab in our DFT code (204 atoms): 482 s on 60 vCPUs (Intel Xeon).", "r²SCAN+rVV10 single point of a slab in our DFT code, 2 runs (60 to 144 atoms): 60 to 117 s each on 16 vCPUs (AMD EPYC)."]}